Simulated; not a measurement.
{"property": "local vibrational modes of a defect", "host": "SiGe, ordered as zinc blende (the real alloy is random)", "formula": "SiGe", "defect": "S on a site of Si", "symbol": "S_Si", "charge": "+1", "space_group_of_the_host": "F-43m", "series": ["Local modes of an atom on a site of Si in SiGe, ordered as zinc blende (the real alloy is random)", "Local modes of S_Si in SiGe, ordered as zinc blende (the real alloy is random), by charge", "Local modes of S_Si(+1) across hosts"], "method": "Every value is calculated by DFT, and not measured, in the plane-wave PAW program VASP 6.6.1, and is in the meta-GGA r²SCAN unless it's under another method's name. The cell has 64 sites, on the lattice of r²SCAN in our DFT code, with a shifted 2×2×2 k-mesh, a cutoff of 500 eV and the PAW files Ge_d, S_GW and Si. Its charge has a uniform background, and its forces no correction for that. Each run began with a rough one in PBEsol, from neutral atoms, whose mismatch in charge can set off a BRMIX warning there. The form and spin that it starts from were the lowest at this charge in HSE06, in a search of many sites, shapes and spins in our DFT code, in which this charge is stable for some Fermi levels. That leaves out states whose carrier spreads into the host's bands. Such a search misses a lower form in about 4% of cases. r²SCAN relaxed that start, and moved the light atom (S#1) by ±0.02 Å along three axes. The other force constants began as the perfect supercell's in r²SCAN, with guessed springs for new bonds. Those that a local mode needs were then calculated, by further moves along it, until at least 95% of it lay along calculated moves. That analysis is by our own code. To compare methods, r²SCAN, the screened hybrid HSE06 and the GGAs PBEsol and RPBE were each set to relax the defect in a cell of 64 sites with one k-point, and to move one light atom there along its stiffest axis. All keep that one lattice. Each method's own would change its values. There is no dispersion term, spin–orbit coupling, temperature or zero-point expansion of the lattice.", "lab_check": "For modes of heavier atoms, r²SCAN passed a check against 45 measured lines in semiconductors, with none in an oxide. It found no mode for one. Its harmonic values of the rest were 2.0% off on average and 9% at worst, and its changes between defects in one host were 8% off, with the right sign in 269 of the 270 that were over 3%. HSE06 was about 2% off, and PBEsol and RPBE 3 to 4% too low. Over both H and heavier atoms, 45 isotope shifts were 4.6% off. Most of the measured lines were read in abstracts, reviews and tables, and no mode in a gap of the host's bands was among them.", "known_error": "No larger cell was tried in this host. In silicon, a cell of this size with this k-mesh mostly gave wavenumbers up to 3% lower than one of 216 sites, and another structure for H beside Pt or Ag. Harder PAW files at 950 eV changed 115 defects' modes by 0.5% on average and 7% at most. Moving every atom changed three defects' by at most 0.2%. A mode near a band's edge can count as local in one cell and not in another, and one can be missed if it's weakly localised, above all in a gap, or if it lies mostly on a displaced neighbour. Under 1,000 cm⁻¹ HSE06's values, which come from its forces, are now and then rough. ", "definitions": "A local mode here lies outside the perfect crystal's phonon bands (over 1% above their top, or in a gap and 2.5% clear of them), and has at least 30% of its kinetic energy on the light atoms and their neighbours. The defect's other atoms may have modes of their own, which are given apart, and only where they were calculated and lie over 2% above the bands. The point group is that of the atoms within about 3 Å of the defect, to 0.05 Å. Modes that it makes degenerate are given as one, at their mean, since the cell's shape and its k-points can split them, and can lower the point group too. Wavenumbers are harmonic unless they're called anharmonic, and are for each element's commonest isotope. Whether a mode shows in infrared absorption or Raman scattering isn't calculated. A light atom's force constants and own wavenumbers are with every other atom held, along its three principal axes, and aren't lines of a spectrum. Its quartiles are those of the wavenumbers among which its kinetic energy along that axis is shared once all atoms move. Inside the host's bands these are rough, since they rest mostly on the perfect crystal's force constants, and are no sharp lines. A small v is a vacancy.", "notes": ["The perfect host's force constants were calculated with the PAW file Ge_d_GW in place of Ge_d.", "A light atom's bond is 1.5% off that of the search, whose cell had 216 sites, so this cell may be too small for it."], "structure_in_r²SCAN": {"shape": "One S lies on a 4-fold site of Si, with 4 Ge at 2.52 Å.", "point_group": "Td", "atoms_Å": {"S#1": "0.000 0.000 0.000", "Ge#2": "1.454 -1.454 1.454", "Ge#3": "1.454 1.456 -1.456", "Ge#4": "-1.455 1.456 1.454", "Ge#5": "-1.455 -1.454 -1.456"}, "largest_force_left_eV/Å": 0.008}, "electrons_in_r²SCAN": {"net_spin_μB": 1, "moments_in_the_atoms'_spheres_μB": {"S#1": 0.06, "Ge#2": 0.07, "Ge#3": 0.07, "Ge#4": 0.07, "Ge#5": 0.07}, "least_gap_within_one_spin_at_the_k_point_eV": 0.71, "energies_of_other_net_spins_above_it_unrelaxed_with_64_sites_and_one_k_point_eV": {"3 μB": 1.4}}, "top_of_the_host's_phonon_bands_in_r²SCAN": "416 cm⁻¹, from the force constants of a perfect cell of 216 sites.", "local_modes": "In r²SCAN none was found about S#1, whose motion is shared among the host's own modes, or only weakly localised.", "light_atoms_in_r²SCAN": [{"atom": "S#1", "neighbours_Å": {"Ge#2": 2.518, "Ge#4": 2.52, "Ge#5": 2.52, "Ge#3": 2.52}, "principal_axes": [{"axis": "-0.97 0.23 -0.13", "force_constant_eV/Å²": 4.63, "own_wavenumber_cm⁻¹": 198, "quartiles_cm⁻¹": [180, 210, 210]}, {"axis": "0.25 0.68 -0.69", "force_constant_eV/Å²": 4.58, "own_wavenumber_cm⁻¹": 197, "quartiles_cm⁻¹": [190, 210, 210]}, {"axis": "0.07 0.70 0.71", "force_constant_eV/Å²": 4.57, "own_wavenumber_cm⁻¹": 197, "quartiles_cm⁻¹": [190, 210, 210]}]}], "own_wavenumber_of_S#1_along_its_stiffest_axis": {"by_method_with_64_sites_and_one_k_point_cm⁻¹": {"r²SCAN": 210, "HSE06": 216, "PBEsol": 212, "RPBE": 214}, "methods'_range_as_%_of_their_mean": 3.1}, "bonds_by_method_with_64_sites_and_one_k_point_Å": {"mean from S#1 to Ge#2, Ge#4, Ge#5 and Ge#3": {"r²SCAN": 2.518, "HSE06": 2.515, "PBEsol": 2.511, "RPBE": 2.517}}, "host_crystal": {"primitive_cell_Å": ["2.7734 -2.7734 0.0000", "-2.7734 0.0000 -2.7734", "2.7734 2.7734 0.0000"], "supercell_matrices": {"64 sites": [[2, 4, 2], [2, 0, 2], [2, 0, -2]]}}, "run_times": ["r²SCAN relaxation, force constants and local modes, in VASP, in the small cell, on a 2×2×2 k-mesh (64 atoms): 3,519 s on 32 vCPUs (Intel Xeon).", "r²SCAN relaxation and displacements, in VASP, in the small cell (64 atoms): 1,282 s on 16 vCPUs (Intel Xeon).", "HSE06 relaxation and displacements, in VASP, in the small cell (64 atoms): 1,618 s on 32 vCPUs (AMD EPYC).", "PBEsol relaxation and displacements, in VASP, in the small cell (64 atoms): 562 s on 16 vCPUs (AMD EPYC).", "RPBE relaxation and displacements, in VASP, in the small cell (64 atoms): 728 s on 16 vCPUs (AMD EPYC).", "r²SCAN single point at another spin, in VASP, in the small cell (64 atoms): 189 s on 16 vCPUs (Intel Xeon)."]}